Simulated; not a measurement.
{"formula": "MgPdGa", "space_group": "Pnma", "property": "Bader charges", "method": {"name": "r²SCAN, with Bader's analysis of the density", "program": "our DFT code", "known_error": "In our tests on over 100 crystals, our DFT code's and VASP's mean charges of an element differed by 0.01 e in the median, and by about 0.3 e at most, in perchlorates, where our DFT code's match a calculation with all the electrons."}, "notes": ["A Bader charge is not an oxidation state: in a salt it's usually smaller, and in an alloy it also counts how the atoms share the space.", "Our own script averages the atoms' charges, and gives any maximum of the density on a bond between two like atoms of a non-metal or metalloid to those atoms.", "Electrons between the atoms, as in an electride, count as an atom's unless the density has a maximum there."], "values": {"mean_charges_e": {"Mg": 1.58, "Pd": -1.5, "Ga": -0.08}, "mean_basin_volumes_Å3": {"Mg": 6.1, "Pd": 25.4, "Ga": 17.8}}, "structure": {"cell": {"a": 5.84, "b": 4.175, "c": 8.09}, "sites": [["Mg", "4c", 0.0563, 0.25, 0.1553], ["Pd", "4c", 0.2633, 0.25, 0.833], ["Ga", "4c", 0.1488, 0.25, 0.5267]], "relaxed_in": "r²SCAN", "starting_structure": "a guess, made by putting other elements into another crystal's structure, and relaxing or resizing it with learned potentials"}, "ground_state": {"method": "r²SCAN", "program": "our DFT code", "energy_above_hull_meV_per_atom": 0, "magnetic_order": "none"}, "run_times": {"this_property": ["Our DFT code, r²SCAN single point with Bader charges (12 atoms, 480 k-points): 15 s on 16 vCPUs (AMD EPYC)."]}}